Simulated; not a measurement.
{"formula": "Al2(SeO3)3", "space_group": "P6_3/m", "property": "orbital make-up of the electronic states", "method": {"name": "r²SCAN, with Löwdin's projections of the states", "program": "our DFT code", "known_error": "In our tests on 61 crystals, our DFT code and VASP agreed within 0.05 eV on a centre and 1 point on a share nine times in ten, but another choice of orbitals often changes a share by 10 to 60% of itself, and typically moves a centre by 0.1 eV, or by 0.3 for an early metal's d and 0.7 for a metal's p."}, "notes": ["Our DFT code projects the states on free atoms' orbitals, made orthogonal by Löwdin's method, and our own script averages over energy, so counts and shares are approximate.", "A shell's centre is the mean energy of the middle 80% of its filled states, over all its element's atoms, and its marks are the means around their 10% and 90% points. Its count includes its share of the bonds, so a formally empty shell has one too.", "What a shell has below the lowest energy that is counted, as in the 2s bands of N, O and F, is left out, so its count can be short.", "Energies are from the valence-band top, and states are counted down to −12 eV. A shell may have gaps between its marks, so its centre is a mean and needn't be a level. Weight in a distant band can pull a mark far out, and the centre too.", "The shares of the highest filled and the lowest empty state are means over any states that are degenerate with them. Those within 0.3 eV can differ, since a flatter band nearby can outweigh that state.", "The rest of the states lies in shells that aren't named, such as most elements' outer s, or in no orbital, as between the atoms.", "These states are calculated without spin–orbit coupling, which would split Se 4p.", "The remaining notes are on the crystal's structure and ground state.", "The gap in r²SCAN is typically 20 to 30% too narrow, by our tests."], "structure": {"cell": {"a": 7.749, "c": 7.12}, "sites": [["Al", "4f", "1/3", "2/3", 0.0562], ["Se", "6h", 0.3119, 0.0389, 0.25], ["O", "6h", 0.1264, 0.5302, 0.25], ["O", "12i", 0.1836, 0.755, 0.5646]], "relaxed_in": "r²SCAN", "starting_structure": "a guess, made by putting other elements into another crystal's structure, and relaxing or resizing it with learned potentials"}, "values": {"filled_shells": {"Al 3p": {"electrons_per_atom": 0.7, "centre_eV": -4.55, "lower_mark_eV": -9.2, "upper_mark_eV": -1.4}, "Se 4p": {"electrons_per_atom": 2.1, "centre_eV": -4.66, "lower_mark_eV": -6.8, "upper_mark_eV": -1.0}, "O 2p": {"electrons_per_atom": 5.0, "centre_eV": -2.61, "lower_mark_eV": -6.9, "upper_mark_eV": -0.5}}, "shares_within_0.3_eV_of_the_valence_band_top_percent": {"O 2p": 79, "Se 4p": 10, "Al 3p": 1, "the rest": 11}, "shares_within_0.3_eV_of_the_conduction_band_bottom_percent": {"Se 4p": 50, "O 2p": 21, "Al 3p": 3, "the rest": 26}, "shares_of_the_highest_filled_state_percent": {"O 2p": 78, "Se 4p": 10, "the rest": 12}, "shares_of_the_lowest_empty_state_percent": {"Se 4p": 49, "O 2p": 22, "Al 3p": 3, "the rest": 26}}, "ground_state": {"method": "r²SCAN", "program": "our DFT code", "energy_above_hull_meV_per_atom": 0, "magnetic_order": "none"}, "run_times": {"this_property": ["Our DFT code, r²SCAN single point with density of states (28 atoms, 4×4×4 k-mesh, 648-point k-mesh for the density of states): 29 s on 16 vCPUs (AMD EPYC)."]}}